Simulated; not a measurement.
{"film": "amorphous In–Ga–Zn oxide (In:Ga:Zn = 10:1:1)", "defect": "one H in an oxygen vacancy", "series": "Single H atoms in oxygen vacancies in amorphous In–Ga–Zn oxide (In:Ga:Zn = 10:1:1), from site to site", "method": "Plane-wave PAW DFT in our DFT code, at the one k-point (¼, ¼, ¼) and at the film's own fixed lattice. r²SCAN found the structures, with the middle of a smooth cutoff at 330 eV in the searches and then at 540 eV. HSE06, DD-PBE0 and HISS are single points at those structures, at 510 eV. DD-PBE0 has 1/ε∞ = 0.25 of exact exchange, by the film's calculated ε∞, and HISS is a double range-separated hybrid. An even number of electrons was relaxed without spin, and then tested for a lower magnetic state in r²SCAN, but in the hybrids only at saddles with a narrow gap. \"HSE06, relaxed\" is no single point, but has each structure converged again in HSE06. At each charge DFT relaxed starting structures about the site, and for a full shell that stayed there a learned potential proposed more. The lowest form at the site was taken, which needn't be the lowest in the cell. Where hops were searched, it then settled, step by step, into any lower minimum that it reaches with its electrons kept, either over less than 0.2 eV or, if that minimum is no hop away, by a way no higher than its lowest hop. Values are for the settled form unless they say otherwise. Only forms with the H on metal were searched, and a hydroxyl beside trapped electrons may lie lower. Further electrons count as the defect's if a metal within 4.2 Å of the H has a good share of them, so their trap may be a new bond beside it. Some starts at −1 moved metals or an O by 1 to 3 Å to make room for one, and how fast such a form arises is unknown. The learned potential followed up only the first round of those starts, and only where that gave a new or lower form. A hop moves an O or H by over 1.5 Å to another site, or changes what an H is bonded to. It keeps any trapped electrons at every minimum and saddle on its way, and in r²SCAN has a barrier back of at least 0.15 eV. Its barrier is r²SCAN's highest saddle over the start, with no zero-point energy or correction for images. Where it has several, those within 0.1 eV of that one were tested too, and some lower ones, as where its prefactor is large. Its rate adds the waiting time over any of them that lengthens the wait by a quarter or more in some method. An untested one may still be the slowest. A rate is along that one way, and counts no time in any minimum but the start. A hop's end may fall further. A single hop may be undone, so these aren't the activation energies of diffusion. Climbing-image nudged elastic bands (NEBs) ran towards the likeliest neighbouring minima. A saddle was sought at each hump, and any that converged was relaxed down both sides, until saddles, or NEBs with no hump, joined the two ends, or a few rounds had run. The lowest hops found are given, with each sort of end in turn. Rates are from harmonic transition-state theory with quantum modes and no thermal expansion, times Skodje and Truhlar's tunnelling factor for a parabolic barrier. A prefactor is one saddle's rate divided by exp(−barrier/kT), so it includes the zero-point energy, which the barrier leaves out. Every method's rate has r²SCAN's prefactor, in which any other mode within 15 cm⁻¹ of zero counts as 15. The modes are the whole cell's, at the lower cutoff. Structures and charges are r²SCAN's. In, Ga and Zn count as bonded to O within 2.65, 2.35 and 2.5 Å, and to H within 2.45, 2.2 and 2.25. A bond to O is broken or made if it passes that by 0.15 Å on both sides. Coordinates are in Å from the O, the vacant site, the H or the middle of two H.", "film's_making": "The film is modelled by 7 cubic, periodic and stoichiometric cells of 177 atoms, with no surface and no hydrogen of their own. A learned potential cooled each from a melt, at 30 K/ps from 1,900 to 700 K, at no pressure. Most compositions were cooled more slowly, but those like this one then tend to crystallise. 1 more of this film's cells was dropped for beginning to crystallise. r²SCAN relaxed the cells to zero pressure, though a cube keeps a shear stress of about 1 GPa, and aged them: it put a vacancy (neutral, and +2) or a proton at each O, or a hydride beside each metal atom, relaxed, undid that and relaxed again, and kept any form that was over 0.04 eV lower with no O–O or metal–metal bond. A wider search can still find lower ones. A sputtered or ALD film isn't made so, and its structure may differ.", "known_errors": "At 34 sites r²SCAN's search was repeated with twice the effort and another seed. Of their 50 lowest barriers, 37 stayed within 0.05 eV. The rest moved by a median of 24%, and three several-fold, mostly as the defect began in another form. At the full cutoff and with opposite finite differences, 12 hops' r²SCAN prefactors moved by 0.08 of a decade (root mean square; 20%), but the harmonic approximation itself wasn't tested. Converged again in cells eight times as large, in r²SCAN at the lower cutoff, 61 barriers moved by 0.10 eV (root mean square; 12% of their mean), and most where the defect rearranges the film widely. Nine more had saddles whose filled level lay over r²SCAN's conduction edge or within 0.3 eV of it, and at least four of those ionised. Even with their electrons kept at the defect, the nine fell by 25% on average (17% in HSE06 at those structures), and two by over 75%. At the same structures, 31 r²SCAN barriers differed in VASP by 0.05 eV (root mean square; 6%). Against the RPA at the same structures, 36 barriers of defects with H were on average 12% lower in r²SCAN, and 7 to 8% in HSE06 and DD-PBE0, while HISS's scattered by 12%. For 24 of bare vacancies, the root mean square difference was 5% in HSE06 and DD-PBE0, 10% in r²SCAN and 14% in HISS.", "lab_check": "We found no measured barrier or rate that is known to be this defect's, so these values are unchecked. Models of films' anneals and transistors' drift that were built on like calculations have missed their tests against measurements.", "cell": {"atoms": "In60 Ga6 Zn6 O105", "side_Å": 13.31, "film's_density_g/cm³": 6.57}, "site": "cell 2, site 141 (In3), an O that was chosen at random, apart from its cell's others", "charges": [{"charge": "+1", "start": {"vacant_O_site_in_the_perfect_film": {"its_metals_(and_how_many_O_each_has)": "In at 2.03 Å (5 O), In at 2.14 Å (6 O), In at 2.18 Å (6 O)", "Bader_charge_e": -1.28, "electron's_potential_energy_over_the_mean_at_O_eV": 0.23}, "hydrogen_is": "H on metal", "hydrogen": [{"nearest_O_Å": 2.656, "its_metals": "In at 1.83 Å (4 O), In at 1.94 Å (4 O)", "Bader_charge_e": -0.44}]}, "search": "36 relaxations at neighbouring places, 26 NEBs and 36 saddles", "ionising": "It can give electrons to the conduction band, as it becomes a hydroxyl. In r²SCAN the lowest such way found has its top 0.93 eV over the start. That is only an upper bound, and has no rate, since the band lies well over its true edge at this k-point. That way is lower than any hop that was found at this charge, so in r²SCAN it would probably ionise first.", "hops": [{"hop": "from H on metal to a hydroxyl", "saddles_on_the_way": 1, "H_moves_Å": [2.37], "film's_change": {"furthest_move": "In by 1.01 Å", "move_over_0.5_Å": "1 In and 1 O", "bonds_broken": "2 In–O"}, "saddle": {"its_unstable_mode_moves_most": "H", "hydrogen": [{"nearest_O_Å": 1.47, "its_metals": "In at 2.03 Å (5 O), In at 2.12 Å (4 O)", "Bader_charge_e": -0.07}], "atoms_within_3.5_Å_of_the_moving_H_xyz": "H 0.00 0.00 0.00; O 0.90 0.01 1.16; In -0.77 1.73 0.72; In -1.00 -0.23 -1.86; O 0.16 -2.04 -1.49; O -1.78 0.70 2.25; O -1.18 -2.11 1.72; In 0.22 -1.00 2.90; O 0.09 3.01 -0.70; In 2.09 -1.32 -1.86; In -0.45 -3.14 0.12; O 1.76 0.85 -2.56; In 3.05 0.25 1.39", "imaginary_wavenumber_cm⁻¹": 1360}, "end": {"hydrogen_is": "a hydroxyl", "hydrogen": [{"nearest_O_Å": 0.968, "next_O_Å": 2.87, "between_those_O_Å": 3.1, "nearest_O's_metals": "In at 2.14 Å (5 O), In at 2.19 Å (5 O)", "Bader_charge_e": 0.54}], "trapped_electrons": {"of_the_highest_filled_level": "In with 3 O has 19% (and gains 0.69 e), In with 4 O has 14% (and gains 0.42 e)", "closest_of_those_metals": "In–In at 2.83 Å, against 3.50 in the perfect film"}}, "end_over_the_start_eV": {"r²SCAN": -0.38, "HSE06": -0.5, "DD-PBE0": -0.49, "HISS": -0.41, "HSE06, relaxed": -0.5}, "barrier_eV": {"r²SCAN": 0.99, "HSE06": 1.05, "DD-PBE0": 1.07, "HISS": 1.32, "HSE06, relaxed": 1.07}, "barrier's_range_across_methods": {"eV": 0.33, "percent_of_their_mean": 30}, "zero-point_change_eV": -0.09, "rates": {"100 °C": {"prefactor_THz": 510.0, "log10_of_the_rate_per_second": {"r²SCAN": 1.3, "HSE06": 0.5, "DD-PBE0": 0.3, "HISS": -3.1, "HSE06, relaxed": 0.3}, "range_in_decades": 4.5, "H's_rate_over_D's": 4.9}, "250 °C": {"prefactor_THz": 120.0, "log10_of_the_rate_per_second": {"r²SCAN": 4.5, "HSE06": 3.9, "DD-PBE0": 3.8, "HISS": 1.4, "HSE06, relaxed": 3.8}, "range_in_decades": 3.2, "H's_rate_over_D's": 2.3}, "400 °C": {"prefactor_THz": 75.0, "log10_of_the_rate_per_second": {"r²SCAN": 6.5, "HSE06": 6.0, "DD-PBE0": 5.9, "HISS": 4.0, "HSE06, relaxed": 5.9}, "range_in_decades": 2.5, "H's_rate_over_D's": 1.9}}}, {"hop": "from H on metal to a hydroxyl", "saddles_on_the_way": 1, "H_moves_Å": [1.92], "film's_change": {"furthest_move": "O by 0.47 Å"}, "saddle": {"its_unstable_mode_moves_most": "H", "hydrogen": [{"nearest_O_Å": 1.423, "next_O_Å": 2.54, "between_those_O_Å": 3.05, "nearest_O's_metals": "In at 2.10 Å (4 O), In at 2.11 Å (5 O), In at 2.28 Å (5 O)", "its_metals": "In at 2.07 Å (4 O), In at 2.34 Å (5 O)", "Bader_charge_e": -0.02}], "atoms_within_3.5_Å_of_the_moving_H_xyz": "H 0.00 0.00 0.00; O -0.03 -1.01 1.00; In -0.11 0.36 -2.04; In 0.47 2.23 0.56; In -1.94 -0.30 1.55; O 1.23 -1.36 -1.75; O 2.07 0.89 1.19; O -0.75 1.41 2.08; In 0.66 -2.57 -0.23; In 1.31 -0.29 2.70; O -2.21 0.65 -2.41", "imaginary_wavenumber_cm⁻¹": 1342}, "end": {"hydrogen_is": "a hydroxyl", "hydrogen": [{"nearest_O_Å": 0.986, "next_O_Å": 1.98, "between_those_O_Å": 2.75, "nearest_O's_metals": "In at 2.20 Å (5 O), In at 2.20 Å (5 O), In at 2.37 Å (5 O)", "Bader_charge_e": 0.58}], "trapped_electrons": {"of_the_highest_filled_level": "In with 4 O has 15% (and gains 0.48 e), In with 5 O has 9% (and gains 0.29 e)", "closest_of_those_metals": "In–In at 3.22 Å, against 3.50 in the perfect film"}}, "end_over_the_start_eV": {"r²SCAN": 0.36, "HSE06": 0.41, "DD-PBE0": 0.46, "HISS": 0.82, "HSE06, relaxed": 0.37}, "barrier_eV": {"r²SCAN": 1.21, "HSE06": 1.3, "DD-PBE0": 1.31, "HISS": 1.61, "HSE06, relaxed": 1.3}, "barrier's_range_across_methods": {"eV": 0.41, "percent_of_their_mean": 30}, "zero-point_change_eV": -0.09, "rates": {"100 °C": {"prefactor_THz": 540.0, "log10_of_the_rate_per_second": {"r²SCAN": -1.5, "HSE06": -2.8, "DD-PBE0": -3.0, "HISS": -7.0, "HSE06, relaxed": -2.8}, "range_in_decades": 5.5, "H's_rate_over_D's": 4.7}, "250 °C": {"prefactor_THz": 140.0, "log10_of_the_rate_per_second": {"r²SCAN": 2.5, "HSE06": 1.7, "DD-PBE0": 1.5, "HISS": -1.4, "HSE06, relaxed": 1.6}, "range_in_decades": 3.9, "H's_rate_over_D's": 2.3}, "400 °C": {"prefactor_THz": 85.0, "log10_of_the_rate_per_second": {"r²SCAN": 4.9, "HSE06": 4.2, "DD-PBE0": 4.1, "HISS": 1.9, "HSE06, relaxed": 4.2}, "range_in_decades": 3.0, "H's_rate_over_D's": 1.9}}, "notes": ["At the end, in r²SCAN, the highest filled level lies over the conduction edge or within 0.3 eV of it, so in a larger cell the band may take its electrons."]}, {"hop": "H moves among the metals", "saddles_on_the_way": 2, "H_moves_Å": [2.65], "film's_change": {"furthest_move": "O by 2.27 Å", "move_over_0.5_Å": "4 O and 1 In", "bonds_broken": "2 In–O", "bonds_made": "2 In–O"}, "saddle": {"its_unstable_mode_moves_most": "O", "hydrogen": [{"nearest_O_Å": 2.532, "its_metals": "In at 1.83 Å (4 O), In at 1.97 Å (4 O)", "Bader_charge_e": -0.41}], "moving_O's_metals": "In at 1.99 Å (4 O), In at 2.01 Å (4 O)", "atoms_within_3.5_Å_of_the_moving_O_xyz": "O 0.00 0.00 0.00; In 0.73 -0.97 1.58; In 0.20 1.85 -0.77; H 1.89 1.67 0.22; O -0.62 -2.43 1.15; O 0.38 1.24 -2.75; O -1.87 2.34 -0.93; O -0.81 -2.37 -2.00; Ga -0.15 -3.17 -0.49; O -3.18 -0.67 0.07; In 0.09 -0.71 -3.17; O 0.26 0.06 3.28", "imaginary_wavenumber_cm⁻¹": 115}, "end": {"hydrogen_is": "H on metal", "hydrogen": [{"nearest_O_Å": 2.457, "its_metals": "In at 1.79 Å (4 O), In at 2.08 Å (4 O)", "Bader_charge_e": -0.43}]}, "end_over_the_start_eV": {"r²SCAN": 0.48, "HSE06": 0.45, "DD-PBE0": 0.45, "HISS": 0.42, "HSE06, relaxed": 0.46}, "barrier_eV": {"r²SCAN": 1.77, "HSE06": 1.66, "DD-PBE0": 1.66, "HISS": 1.61, "HSE06, relaxed": 1.65}, "barrier's_range_across_methods": {"eV": 0.16, "percent_of_their_mean": 9}, "zero-point_change_eV": 0.03, "rates": {"100 °C": {"prefactor_THz": 1.2, "log10_of_the_rate_per_second": {"r²SCAN": -11.8, "HSE06": -10.3, "DD-PBE0": -10.4, "HISS": -9.7, "HSE06, relaxed": -10.2}, "range_in_decades": 2.1, "H's_rate_over_D's": 1.1}, "250 °C": {"prefactor_THz": 1.4, "log10_of_the_rate_per_second": {"r²SCAN": -4.9, "HSE06": -3.8, "DD-PBE0": -3.9, "HISS": -3.4, "HSE06, relaxed": -3.8}, "range_in_decades": 1.5, "H's_rate_over_D's": 1.0}, "400 °C": {"prefactor_THz": 1.5, "log10_of_the_rate_per_second": {"r²SCAN": -1.1, "HSE06": -0.2, "DD-PBE0": -0.3, "HISS": 0.1, "HSE06, relaxed": -0.2}, "range_in_decades": 1.2, "H's_rate_over_D's": 1.0}}}]}], "note_on_the_runs": "A run of rough relaxations has up to four, with the time of all and the steps of the longest.", "run_times": ["rough r²SCAN relaxations of a search, in our DFT code, 9 runs (177 atoms): 399 to 634 s each on 8 vCPUs (AMD EPYC).", "rough r²SCAN bands, with their saddles and descents, in our DFT code, 26 runs (177 atoms): 121 to 2,863 s each on 8 vCPUs (AMD EPYC).", "r²SCAN saddle search and single point, in our DFT code, 4 runs (177 atoms): 381 to 420 s each on 8 vCPUs (AMD EPYC).", "single points in HSE06, DD-PBE0, HISS, with the search for lower states, in our DFT code, 6 runs (177 atoms): 40 to 50 s each on one H200.", "HSE06 saddle search and single point, in our DFT code, 3 runs (177 atoms): 28 to 31 s each on one H200.", "r²SCAN relaxation and single point, in our DFT code, 3 runs (177 atoms): 254 to 535 s each on 8 vCPUs (AMD EPYC).", "HSE06 relaxation and single point, in our DFT code, 3 runs (177 atoms): 21 to 30 s each on one H200.", "the whole cell's rough r²SCAN force constants, by finite differences, in our DFT code, 4 runs (177 atoms): 203 to 207 s each on one H200."]}